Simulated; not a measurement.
{"series": "Light impurities in Hf, between the sites", "what_changes": "the guest", "about": "These values are gathered from the members' own records, and the series may have further members that aren't given here. A pair of members is compared in the methods that have both. The methods disagree on it if two put it in opposite orders, each by more than any stated margin, and it's otherwise too close to tell if one is within that margin. Signs are counted likewise. A percentage is null where the mean size is within the margin. Agreement between methods doesn't show that they're right.", "quantities": [{"quantity": "the static solution energy from the guest's element, in eV", "methods_and_checks": [{"for": ["H"], "about": "Calculated in VASP, in an ideal crystal, at r²SCAN's structures, which began from learned potentials' searches. The other methods are single points. A check against measurements of hydrogen in metals met our marks for the heats of solution, solubilities and vacancies' binding or dissociation energies."}, {"for": ["B", "C", "N", "O"], "about": "Calculated in VASP, in an ideal crystal, at r²SCAN's structures, which began from learned potentials' searches. The other methods are single points. A check against measurements of B, C, N or O in metals missed our marks for the heats of solution."}, {"for": ["F", "Cl"], "about": "Calculated in VASP, in an ideal crystal, at r²SCAN's structures, which began from learned potentials' searches. The other methods are single points. We found no sound measurement for this sort of guest and host, so these values are unchecked."}], "members": [{"member": "H", "note": "The guest's element is taken as H₂ gas.", "r²SCAN": -0.44, "r²SCAN+rVV10": -0.47, "PBEsol": -0.44, "RPBE": -0.22}, {"member": "B", "note": "The guest's element is taken as α-rhombohedral B.", "r²SCAN": -0.66, "r²SCAN+rVV10": -0.63, "PBEsol": -0.41, "RPBE": -0.58}, {"member": "C", "note": "The guest's element is taken as diamond, which is not its standard state.", "r²SCAN": -2.16, "r²SCAN+rVV10": -2.15, "PBEsol": -1.8, "RPBE": -1.88}, {"member": "N", "note": "The guest's element is taken as N₂ gas.", "r²SCAN": -4.31, "r²SCAN+rVV10": -4.46, "PBEsol": -4.13, "RPBE": -3.42}, {"member": "O", "note": "The guest's element is taken as O₂ gas.", "r²SCAN": -6.0, "r²SCAN+rVV10": -6.15, "PBEsol": -5.69, "RPBE": -4.99}, {"member": "F", "note": "The guest's element is taken as F₂ gas.", "r²SCAN": -3.91, "r²SCAN+rVV10": -4.02, "PBEsol": -3.46, "RPBE": -3.01}, {"member": "Cl", "note": "The guest's element is taken as Cl₂ gas.", "r²SCAN": -0.78, "r²SCAN+rVV10": -0.96, "PBEsol": -0.74, "RPBE": -0.06}], "agreement": {"margin": 0.03, "all methods": {"on_each_member's_sign": {"agree": 7, "disagree": 0}, "on_each_pair's_order": {"agree": 18, "disagree": 2, "too_close_to_tell": 1}}, "r²SCAN+rVV10 against r²SCAN": {"on_each_member's_sign": {"agree": 7, "disagree": 0}, "on_each_pair's_order": {"agree": 21, "disagree": 0}, "mean_difference": -0.0829, "mean_absolute_difference_as_percent_of_the_mean_size": 3.6, "mean_absolute_difference_in_changes_between_members_as_percent_of_their_mean_size": 3.9}, "PBEsol against r²SCAN": {"on_each_member's_sign": {"agree": 7, "disagree": 0}, "on_each_pair's_order": {"agree": 20, "disagree": 0, "too_close_to_tell": 1}, "mean_difference": 0.227, "mean_absolute_difference_as_percent_of_the_mean_size": 8.7, "mean_absolute_difference_in_changes_between_members_as_percent_of_their_mean_size": 7.8}, "RPBE against r²SCAN": {"on_each_member's_sign": {"agree": 7, "disagree": 0}, "on_each_pair's_order": {"agree": 19, "disagree": 2}, "mean_difference": 0.586, "mean_absolute_difference_as_percent_of_the_mean_size": 22.5, "mean_absolute_difference_in_changes_between_members_as_percent_of_their_mean_size": 17.6}}}, {"quantity": "the static migration barrier in the easiest direction, in eV", "methods_and_checks": [{"for": ["H"], "about": "Calculated in VASP, in an ideal crystal, at r²SCAN's structures, which began from learned potentials' searches. The other methods are single points. A check against measurements of hydrogen in metals missed our marks for the activation energies."}, {"for": ["B", "C", "N", "O"], "about": "Calculated in VASP, in an ideal crystal, at r²SCAN's structures, which began from learned potentials' searches. The other methods are single points. A check against measurements of B, C, N or O in metals missed our marks for the diffusivities."}, {"for": ["F", "Cl"], "about": "Calculated in VASP, in an ideal crystal, at r²SCAN's structures, which began from learned potentials' searches. The other methods are single points. We found no sound measurement for this sort of guest and host, so these values are unchecked."}], "members": [{"member": "H", "r²SCAN": 0.5, "r²SCAN+rVV10": 0.51, "PBEsol": 0.48, "RPBE": 0.43}, {"member": "B", "r²SCAN": 2.16, "r²SCAN+rVV10": 2.15, "PBEsol": 1.91, "RPBE": 2.07}, {"member": "C", "r²SCAN": 2.9, "r²SCAN+rVV10": 2.91, "PBEsol": 2.67, "RPBE": 2.73}, {"member": "N", "r²SCAN": 2.8, "r²SCAN+rVV10": 2.86, "PBEsol": 2.78, "RPBE": 2.49}, {"member": "O", "r²SCAN": 2.23, "r²SCAN+rVV10": 2.31, "PBEsol": 2.19, "RPBE": 1.87}, {"member": "F", "r²SCAN": 1.47, "r²SCAN+rVV10": 1.53, "PBEsol": 1.39, "RPBE": 1.21}, {"member": "Cl", "r²SCAN": 2.08, "r²SCAN+rVV10": 2.09, "PBEsol": 1.85, "RPBE": 1.89}], "agreement": {"margin": 0.03, "all methods": {"on_each_member's_sign": {"agree": 7, "disagree": 0}, "on_each_pair's_order": {"agree": 18, "disagree": 2, "too_close_to_tell": 1}}, "r²SCAN+rVV10 against r²SCAN": {"on_each_member's_sign": {"agree": 7, "disagree": 0}, "on_each_pair's_order": {"agree": 21, "disagree": 0}, "mean_difference": 0.0314, "mean_absolute_difference_as_percent_of_the_mean_size": 1.7, "mean_absolute_difference_in_changes_between_members_as_percent_of_their_mean_size": 4.2}, "PBEsol against r²SCAN": {"on_each_member's_sign": {"agree": 7, "disagree": 0}, "on_each_pair's_order": {"agree": 20, "disagree": 1}, "mean_difference": -0.124, "mean_absolute_difference_as_percent_of_the_mean_size": 6.2, "mean_absolute_difference_in_changes_between_members_as_percent_of_their_mean_size": 13.0}, "RPBE against r²SCAN": {"on_each_member's_sign": {"agree": 7, "disagree": 0}, "on_each_pair's_order": {"agree": 19, "disagree": 1, "too_close_to_tell": 1}, "mean_difference": -0.207, "mean_absolute_difference_as_percent_of_the_mean_size": 10.3, "mean_absolute_difference_in_changes_between_members_as_percent_of_their_mean_size": 14.0}}}, {"quantity": "log₁₀ of a lone interstitial's diffusivity in m²/s, in the fastest direction at 400 °C, by transition-state theory with the guest's own vibrations", "methods_and_checks": [{"for": ["H"], "about": "Calculated in VASP, in an ideal crystal, at r²SCAN's structures, which began from learned potentials' searches. The other methods are single points. A check against measurements of hydrogen in metals missed our marks for the activation energies."}, {"for": ["B", "C", "N", "O"], "about": "Calculated in VASP, in an ideal crystal, at r²SCAN's structures, which began from learned potentials' searches. The other methods are single points. A check against measurements of B, C, N or O in metals missed our marks for the diffusivities."}, {"for": ["F", "Cl"], "about": "Calculated in VASP, in an ideal crystal, at r²SCAN's structures, which began from learned potentials' searches. The other methods are single points. We found no sound measurement for this sort of guest and host, so these values are unchecked."}], "members": [{"member": "H", "r²SCAN": -9.8, "r²SCAN+rVV10": -9.9, "PBEsol": -9.8, "RPBE": -9.2}, {"member": "B", "r²SCAN": -21.7, "r²SCAN+rVV10": -21.6, "PBEsol": -19.8, "RPBE": -21.0}, {"member": "C", "r²SCAN": -27.3, "r²SCAN+rVV10": -27.3, "PBEsol": -25.7, "RPBE": -26.0}, {"member": "N", "r²SCAN": -27.0, "r²SCAN+rVV10": -27.5, "PBEsol": -26.8, "RPBE": -24.7}, {"member": "O", "r²SCAN": -22.9, "r²SCAN+rVV10": -23.5, "PBEsol": -22.6, "RPBE": -20.2}, {"member": "F", "r²SCAN": -17.5, "r²SCAN+rVV10": -17.9, "PBEsol": -16.9, "RPBE": -15.6}, {"member": "Cl", "r²SCAN": -21.5, "r²SCAN+rVV10": -21.6, "PBEsol": -19.8, "RPBE": -20.0}], "agreement": {"margin": 0.3, "all methods": {"on_each_member's_sign": {"agree": 7, "disagree": 0}, "on_each_pair's_order": {"agree": 17, "disagree": 2, "too_close_to_tell": 2}}, "r²SCAN+rVV10 against r²SCAN": {"on_each_member's_sign": {"agree": 7, "disagree": 0}, "on_each_pair's_order": {"agree": 19, "disagree": 0, "too_close_to_tell": 2}, "mean_difference": -0.229, "mean_absolute_difference_as_percent_of_the_mean_size": 1.2, "mean_absolute_difference_in_changes_between_members_as_percent_of_their_mean_size": 4.7}, "PBEsol against r²SCAN": {"on_each_member's_sign": {"agree": 7, "disagree": 0}, "on_each_pair's_order": {"agree": 19, "disagree": 0, "too_close_to_tell": 2}, "mean_difference": 0.9, "mean_absolute_difference_as_percent_of_the_mean_size": 4.3, "mean_absolute_difference_in_changes_between_members_as_percent_of_their_mean_size": 13.7}, "RPBE against r²SCAN": {"on_each_member's_sign": {"agree": 7, "disagree": 0}, "on_each_pair's_order": {"agree": 17, "disagree": 1, "too_close_to_tell": 3}, "mean_difference": 1.57, "mean_absolute_difference_as_percent_of_the_mean_size": 7.4, "mean_absolute_difference_in_changes_between_members_as_percent_of_their_mean_size": 13.9}}}]}